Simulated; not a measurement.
{"formula": "RaMgS2", "space_group": "Pmmn", "property": "band gap", "method": {"name": "HSE06, without phonons or spin–orbit coupling, but for the values that name the coupling", "program": "dft", "known_error": "In our tests on 150 semiconductors to which it gave 1 to 4 eV, HSE06 missed the measured gap by 0.3 eV on average, and was up to about 1 eV too narrow in ionic ones."}, "notes": ["The change that spin–orbit coupling makes to the gap is from HSE06 made self-consistent with it.", "The remaining notes are on the crystal's structure and ground state.", "Nearly all the compounds of Ra from which the hull is built are copies of like elements' compounds, so a missing competing phase is likelier than usual."], "values": {"band_gap_eV": 3.42, "gap_type": "direct", "valence_top_at": "Γ", "conduction_bottom_at": "Γ", "least_direct_gap_eV": 3.42, "band_gap_with_spin_orbit_eV": 3.4, "least_direct_gap_with_spin_orbit_eV": 3.4}, "structure": {"origin_choice": 2, "cell": {"a": 4.374, "b": 5.07, "c": 9.525}, "sites": [["Ra", "2a", 0.25, 0.25, 0.18], ["Mg", "2a", 0.25, 0.25, 0.5864], ["S", "2a", 0.25, 0.25, 0.8445], ["S", "2b", 0.25, 0.75, 0.5487]], "relaxed_in": "r²SCAN+rVV10", "starting_structure": "a guess, made by putting other elements into another crystal's structure, with its cell estimated from like compounds, by learned potentials and a fit to DFT's volumes"}, "ground_state": {"method": "r²SCAN+rVV10", "program": "dft", "energy_above_hull_meV_per_atom": 3, "band_gap_eV": 2.83, "band_gap_with_spin_orbit_eV": 2.83, "magnetic_order": "none"}, "run_times": {"this_property": ["HSE06 single point with band energies (8 atoms, 64 k-points, bands at 2 k-points): 17 s on 16 vCPUs (Intel Xeon).", "HSE06 single point (8 atoms, 18 k-points): 5 s on 16 vCPUs (Intel Xeon).", "HSE06+SOC single point (8 atoms, 18 k-points): 2.0 min on 16 vCPUs (Intel Xeon).", "Together these used 39 vCPU-minutes."]}}